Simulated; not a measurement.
{"series": "Local modes of Si_La–Sr_La in hexagonal La₂O₃, by charge", "what_changes": "the charge", "about": "These values are gathered from the members' own records, and the series may have further members that aren't given here. A pair of members is compared in the methods that have both. The methods disagree on it if two put it in opposite orders, each by more than any stated margin, and it's otherwise too close to tell if one is within that margin. Signs are counted likewise. A percentage is null where the mean size is within the margin. Agreement between methods doesn't show that they're right.", "quantities": [{"quantity": "the harmonic wavenumber of the highest local vibrational mode of the defect's light atoms and their neighbours, in cm⁻¹", "methods_and_checks": ["Plane-wave PAW DFT in VASP, by finite displacements, in cells of 64 to 224 sites. Each method relaxes the defect itself, on one fixed lattice. A mode counts as local only outside the host's phonon bands, so a defect with none may still vibrate faster than one whose mode lies in a gap between them. Another method's value is for the mode that is highest in r²SCAN, though it may not be that method's own highest. It's r²SCAN's value times their ratio, which may be from a smaller cell or fewer k-points. A small v is a vacancy. For modes of heavier atoms, r²SCAN passed a check against 45 measured lines in semiconductors, with none in an oxide. It found no mode for one. Its harmonic values of the rest were 2.0% off on average and 9% at worst, and its changes between defects in one host were 8% off, with the right sign in 269 of the 270 that were over 3%. HSE06 was about 2% off, and PBEsol and RPBE 3 to 4% too low."], "members": [{"member": "-2", "note": "In r²SCAN it lies 28% above the host's phonon bands. The light atom with the largest share is Si (34%), which is nearest to O at 1.71 Å and O at 1.72 Å. Its form may be metastable in r²SCAN.", "r²SCAN": 704.0, "HSE06": 713.0, "PBEsol": 668.0, "RPBE": 675.0}, {"member": "0", "note": "In r²SCAN it lies 56% above the host's phonon bands. The light atom with the largest share is Si (47%), which is nearest to O at 1.65 Å and O at 1.65 Å.", "r²SCAN": 863.0, "HSE06": 876.0, "PBEsol": 838.0, "RPBE": 837.0}], "agreement": {"margin": 10.0, "all methods": {"on_each_member's_sign": {"agree": 2, "disagree": 0}, "on_each_pair's_order": {"agree": 1, "disagree": 0}}, "HSE06 against r²SCAN": {"on_each_member's_sign": {"agree": 2, "disagree": 0}, "on_each_pair's_order": {"agree": 1, "disagree": 0}, "mean_difference": 11.0, "mean_absolute_difference_as_percent_of_the_mean_size": 1.4, "mean_absolute_difference_in_changes_between_members_as_percent_of_their_mean_size": 2.5}, "PBEsol against r²SCAN": {"on_each_member's_sign": {"agree": 2, "disagree": 0}, "on_each_pair's_order": {"agree": 1, "disagree": 0}, "mean_difference": -30.5, "mean_absolute_difference_as_percent_of_the_mean_size": 3.9, "mean_absolute_difference_in_changes_between_members_as_percent_of_their_mean_size": 6.9}, "RPBE against r²SCAN": {"on_each_member's_sign": {"agree": 2, "disagree": 0}, "on_each_pair's_order": {"agree": 1, "disagree": 0}, "mean_difference": -27.5, "mean_absolute_difference_as_percent_of_the_mean_size": 3.5, "mean_absolute_difference_in_changes_between_members_as_percent_of_their_mean_size": 1.9}}}]}